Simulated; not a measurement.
{"title": "Ordered monolayers of R–COOH (R = pentafluorophenyl) on bare Au(111)", "method": "Plane-wave PAW DFT in VASP 6.6.1, at 0 K with no vibrations. rev-vdW-DF2 relaxed the structures, and r²SCAN+rVV10, optB88-vdW and BEEF-vdW are single points on those. The three vdW-DFs use VASP's recommended PAW datasets at 500 eV, and r²SCAN+rVV10 harder ones at 600 eV. The single points have real-space projectors, a dipole correction and on a metal a finer mesh of k-points than the relaxations. Smearing is Gaussian, of 0.15 eV on a metal and otherwise 0.03, and energies are extrapolated to none. At each density, rigid molecules with extended chains were packed from random starts, the learned potential PET-MAD-S with D3 relaxed and varied the best of those, and DFT relaxed the lowest few. The free molecule is the lowest of up to four conformers, with its chain extended.", "known_errors": "This kind of calculation missed our marks against measured monolayers, each of which was compared at its measured density, or else at the one with the lowest energy per molecule. For 33 layers the change of work function was off by 0.5 to 0.6 eV (69 to 87%, by the functional), mostly too negative, which is about as poor as guessing one value. Only 8 of those were measured from a clean face, and there rev-vdW-DF2 was off by 0.4 eV (56%). The tilts of 22 were off by 23° (109%), mostly too large. The thicknesses of 13 were off by 18%, and the densities of 18 by 19%, both mostly too small. The energies are unchecked. A second, harder search of 55 random layers found a packing over 0.1 eV lower for 3 of them, by up to 0.3 eV (16%). It moved their changes of work function, which depend strongly on the packing, by about 0.14 eV (12%) on average, and by up to 1.6 eV. Finer k-points moved 16 layers' energies by at most 0.02 eV (0.3% on average). The layer is a perfect crystal with at most three molecules in its cell, on a flat face. So small a cell can space the heads unevenly, which overstates a layer's crowding. A real layer has disordered chains, domains and pinholes, and may rebuild the face, as thiolates do on Cu, Ag and Au by binding adatoms. The search started from the stated form of the head, with acidic protons free to move, so another form may be lower. No barrier to forming the layer, or to its falling apart, was calculated. The energies leave out the entropy that a gas loses on binding, and any solvent, so they don't by themselves say which density forms. ", "face": {"name": "bare Au(111)", "made": "The slab was cut from the bulk crystal, with 4 atomic layers. The lowest 2 are held at the bulk's places. It keeps the lattice constants of r²SCAN+rVV10, and was relaxed again in each layer's own cell.", "caveat": "The slab lacks the real face's herringbone reconstruction."}, "molecule": {"formula": "C₇HF₅O₂", "smiles": "OC(=O)c1c(F)c(F)c(F)c(F)c1F", "R": "pentafluorophenyl"}, "equation": "R–COOH → RCOO* + ½ H₂", "notation": "* marks what is on the face, and a negative energy is downhill from the clean face and the gas. A tilt is from the face's normal, and the thickness runs from the clean face's highest atom to each molecule's highest, both other than H, and is averaged over the cell's molecules. The change of work function is that of the vacuum level over the face, against that under the slab.", "layers": [{"molecules_per_nm²": 3.92, "area_per_molecule_Å²": 25.5, "molecules_in_the_cell": 2, "k_points": "6×6", "energy_of_the_equation_per_molecule_eV": {"rev-vdW-DF2": -0.22, "r²SCAN+rVV10": -0.4, "optB88-vdW": -0.46, "BEEF-vdW": 0.11}, "energy_per_area_in_rev-vdW-DF2_eV_per_nm²": -0.9, "change_of_work_function_eV": {"rev-vdW-DF2": 0.87, "r²SCAN+rVV10": 0.97, "optB88-vdW": 0.92, "BEEF-vdW": 1.14}, "work_function_of_the_clean_slab_eV": {"rev-vdW-DF2": 5.5, "r²SCAN+rVV10": 5.3, "optB88-vdW": 5.51, "BEEF-vdW": 5.39}, "tilt_of_each_tail_degrees": [9, 14], "thickness_Å": 8.2, "each_molecule's_bonds_to_the_face_Å": ["O–Au 2.20, O–Au 2.22", "O–Au 2.25, O–Au 2.27"], "packings_relaxed_with_the_potential": 80, "DFT's_other_packings_above_it_eV_per_molecule": [0.03, 0.04]}, {"molecules_per_nm²": 3.43, "area_per_molecule_Å²": 29.1, "molecules_in_the_cell": 2, "k_points": "6×6", "energy_of_the_equation_per_molecule_eV": {"rev-vdW-DF2": -0.14, "r²SCAN+rVV10": -0.31, "optB88-vdW": -0.35, "BEEF-vdW": 0.19}, "energy_per_area_in_rev-vdW-DF2_eV_per_nm²": -0.5, "change_of_work_function_eV": {"rev-vdW-DF2": 0.83, "r²SCAN+rVV10": 0.92, "optB88-vdW": 0.89, "BEEF-vdW": 1.09}, "work_function_of_the_clean_slab_eV": {"rev-vdW-DF2": 5.49, "r²SCAN+rVV10": 5.29, "optB88-vdW": 5.5, "BEEF-vdW": 5.38}, "tilt_of_each_tail_degrees": [5, 6], "thickness_Å": 8.4, "each_molecule's_bonds_to_the_face_Å": ["O–Au 2.20, O–Au 2.22", "O–Au 2.26, O–Au 2.26"], "packings_relaxed_with_the_potential": 80, "DFT's_other_packings_above_it_eV_per_molecule": [0.02, 0.03]}, {"molecules_per_nm²": 2.75, "area_per_molecule_Å²": 36.4, "molecules_in_the_cell": 1, "k_points": "6×9", "energy_of_the_equation_per_molecule_eV": {"rev-vdW-DF2": 0.01, "r²SCAN+rVV10": -0.16, "optB88-vdW": -0.23, "BEEF-vdW": 0.28}, "energy_per_area_in_rev-vdW-DF2_eV_per_nm²": 0.0, "change_of_work_function_eV": {"rev-vdW-DF2": 0.55, "r²SCAN+rVV10": 0.65, "optB88-vdW": 0.61, "BEEF-vdW": 0.76}, "work_function_of_the_clean_slab_eV": {"rev-vdW-DF2": 5.48, "r²SCAN+rVV10": 5.28, "optB88-vdW": 5.49, "BEEF-vdW": 5.37}, "tilt_of_each_tail_degrees": [55], "thickness_Å": 6.2, "each_molecule's_bonds_to_the_face_Å": ["O–Au 2.24, O–Au 2.31"], "packings_relaxed_with_the_potential": 62, "DFT's_other_packings_above_it_eV_per_molecule": [0.01, 0.02]}], "between_the_densities": {"molecules_per_nm²_with_the_lowest_energy_per_molecule": {"rev-vdW-DF2": 3.92, "r²SCAN+rVV10": 3.92, "optB88-vdW": 3.92, "BEEF-vdW": 3.92}, "one_density_is_within_0.05_eV_of_the_lowest_in_every_method": true, "energy_of_each_added_molecule_eV": {"from 2.75 to 3.43 per nm²": {"rev-vdW-DF2": -0.8, "r²SCAN+rVV10": -0.9, "optB88-vdW": -0.9, "BEEF-vdW": -0.2}, "from 3.43 to 3.92 per nm²": {"rev-vdW-DF2": -0.8, "r²SCAN+rVV10": -1.1, "optB88-vdW": -1.2, "BEEF-vdW": -0.5}}, "note": "An added molecule's energy is a small difference between two layers, which magnifies their errors several times."}, "structure_of_one_layer": {"molecules_per_nm²": 3.92, "cell_Å": [[-7.248, 2.511, 0.0], [-5.799, -5.022, 0.0], [0.0, 0.0, 36.0]], "atoms_Å": ["Au -5.80 -3.35 1.00 held", "Au -11.60 -1.67 3.37 held", "Au -10.14 -2.52 5.77", "Au -8.68 -3.42 8.13", "Au -4.35 -0.84 1.00 held", "Au -2.90 -1.67 3.37 held", "Au -8.70 -0.04 5.74", "Au -7.22 -0.92 8.12", "Au -10.15 -0.84 1.00 held", "Au -8.70 -1.67 3.37 held", "Au -7.22 -2.55 5.74", "Au -5.78 -3.39 8.13", "Au -1.45 -0.84 1.00 held", "Au -7.25 0.84 3.37 held", "Au -5.79 0.01 5.74", "Au -4.36 -0.87 8.11", "Au -7.25 -0.84 1.00 held", "Au -5.80 -1.67 3.37 held", "Au -4.35 -2.56 5.76", "Au -10.10 -0.92 8.15", "Au -5.80 1.67 1.00 held", "Au -4.35 0.84 3.37 held", "Au -2.89 -0.03 5.73", "Au -1.49 -0.92 8.12", "Au -8.70 -3.35 1.00 held", "Au -7.25 -4.18 3.37 held", "Au -5.81 -5.07 5.78", "Au -5.80 1.58 8.16", "O -5.80 -3.70 10.31", "C -5.20 -4.67 10.87", "O -4.49 -5.58 10.35", "C -5.37 -4.76 12.36", "C -5.72 -3.64 13.14", "F -5.82 -2.41 12.59", "C -5.92 -3.73 14.51", "F -6.22 -2.62 15.23", "C -5.79 -4.96 15.16", "F -6.00 -5.05 16.48", "C -5.46 -6.09 14.42", "F -5.36 -7.28 15.03", "C -5.25 -5.98 13.04", "F -4.98 -7.13 12.39", "O -10.09 -0.57 10.39", "C -9.59 0.47 10.91", "O -8.93 1.40 10.36", "C -9.85 0.67 12.38", "C -9.70 -0.38 13.30", "F -9.27 -1.59 12.90", "C -9.98 -0.20 14.65", "F -9.83 -1.22 15.52", "C -10.43 1.04 15.11", "F -10.71 1.22 16.41", "C -10.59 2.09 14.21", "F -11.03 3.29 14.65", "C -10.29 1.90 12.86", "F -10.48 2.94 12.03"]}, "run_times": ["rev-vdW-DF2 relaxation of a molecule in VASP, with the learned potential PET-MAD-S choosing the steps, 2 runs (15 atoms): 304 to 451 s each on 32 vCPUs (AMD EPYC).", "single points of a molecule in VASP, in rev-vdW-DF2, optB88-vdW, BEEF-vdW (15 atoms): 378 s on 32 vCPUs (AMD EPYC).", "single points of a molecule in VASP, in r²SCAN+rVV10 (15 atoms): 400 s on 32 vCPUs (AMD EPYC).", "rev-vdW-DF2 relaxation of a molecule in VASP, with the learned potential PET-MAD-S choosing the steps (2 atoms): 160 s on 8 vCPUs (AMD EPYC).", "single points of a molecule in VASP, in rev-vdW-DF2, optB88-vdW, BEEF-vdW (2 atoms): 206 s on 8 vCPUs (AMD EPYC).", "single points of a molecule in VASP, in r²SCAN+rVV10 (2 atoms): 183 s on 8 vCPUs (AMD EPYC).", "search over packings with the learned potential PET-MAD-S and D3, 2 runs (56 to 60 atoms): 290 to 339 s each on 32 vCPUs (AMD EPYC).", "rev-vdW-DF2 relaxation in VASP, with the learned potential PET-MAD-S choosing the steps, 6 runs (56 to 60 atoms): 1,287 to 1,951 s each on 32 vCPUs (AMD EPYC, Intel Xeon).", "rev-vdW-DF2 relaxation in VASP, with the learned potential PET-MAD-S choosing the steps, 12 runs (20 to 34 atoms): 470 to 2,143 s each on 16 vCPUs (AMD EPYC, Intel Xeon).", "single points in VASP, in rev-vdW-DF2, optB88-vdW, BEEF-vdW, 5 runs (56 to 60 atoms): 1,960 to 2,783 s each on 32 vCPUs (AMD EPYC, Intel Xeon).", "single points in VASP, in rev-vdW-DF2, optB88-vdW, BEEF-vdW, 7 runs (20 to 34 atoms): 1,522 to 4,086 s each on 16 vCPUs (AMD EPYC).", "single points in VASP, in r²SCAN+rVV10, 6 runs (20 to 60 atoms): 1,867 to 5,806 s each on 32 vCPUs (AMD EPYC, Intel Xeon).", "single points in VASP, in rev-vdW-DF2, with spin, 2 runs (56 to 60 atoms): 652 to 663 s each on 32 vCPUs (AMD EPYC, Intel Xeon).", "search over packings with the learned potential PET-MAD-S and D3 (34 atoms): 246 s on 16 vCPUs (AMD EPYC).", "single points in VASP, in rev-vdW-DF2, with spin (34 atoms): 463 s on 16 vCPUs (AMD EPYC)."]}